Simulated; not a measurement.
{"material": "Fm-3m Al(110) on Pn-3m SiC₂N₄(110)", "family": "metals on semiconductors and insulators", "design": {"substrate": "SiC2N4", "film": "Al", "fit": 1}, "method": "One abrupt interface between two stoichiometric slabs in vacuum, at 0 K, with the film strained to the substrate. Indices are on the axes of each space group's standard setting. Each crystal was relaxed beforehand in r²SCAN+rVV10 in VASP. The learned potential PET-MAD ranked its faces and endings, and with D3 chose the arrangement, and but for magnetic metals and some other magnets set the film's thinning and inner displacements and each slab's far face, which DFT holds as they are. r²SCAN+rVV10 in our DFT code (PAW, 480 eV, dipole correction) relaxed up to 6 Å on each side of the interface, and the same atoms of each slab alone, for up to three pairs of endings. The values are those of the pair with the highest work of separation less the cost of its two cuts, which is the potential's less what the bare slabs gain in DFT. Band edges are those of the unstrained bulk crystals in HSE06, plus any spin–orbit shift from r²SCAN in VASP, lined up by the atoms' potentials in each slab's middle, and followed to the interface along any field there.", "check_against_measurements": {"summary": "The barriers were compared with published measurements on 249 pairs, whatever face was measured and with a pair's two barriers related by its measured gap, and were 0.45 eV off for electrons and 0.53 for holes (root mean square), with the largest misses on wide gaps. Their differences between two substrates under one metal beat predicting none, though for electrons only narrowly without the gaps of over 5 eV, but those between two metals on one substrate didn't: they were 0.44 eV off against 0.38, though 70% of those measured at 0.2 eV or more had the right sign. The works were compared with those of 62 pairs, mostly from liquid drops on ceramics or glass and then raised by 28% (the median by which the solid metals' calculated surface energies exceed their liquids' measured surface tensions), and were 0.76 J/m² too high on average, most of all on nitrides, SiC and diamond, and their differences were worse than predicting none (1.04 against 0.54 J/m²). The dipole is unchecked. Where two metals' barriers were calculated to differ by 0.65 eV or more, the measured difference was typically a third of that, so a ranking of metals is the calculation's, and may not hold in real contacts. The 25 electron barriers that were calculated at 0.6 eV or less, with 1.5 eV or more for holes, were 0.5 eV too low on average. About a fifth of the library was added after this comparison: most of its magnets, ordered alloys and semimetals, every crystal of over 24 atoms, and those with Pr, Nd or a noble gas. Eleven electron barriers with those metals, seven of them Cr's, were then 0.77 eV off, or 0.43 without Cr on BN, which was 2.2 eV too low. Three more were stopped unfinished.", "properties": {"electron barrier": {"bar": "missed, with an error in a change of substrate of 0.63 eV, against a bar of 0.40 and 1.31 for predicting no change", "least_change_taken_as_resolved": "0.65 eV"}, "hole barrier": {"bar": "missed, with an error in a change of substrate of 0.80 eV, against a bar of 0.40 and 1.71 for predicting no change", "least_change_taken_as_resolved": "0.8 eV"}}, "failed": {"a barrier's change between two metals on one substrate": "an error of 0.44 eV, against a bar of 0.40 and 0.38 for predicting no change", "work of separation": "an error in a change of 1.04 J/m², against a bar of 0.45 and 0.54 for predicting no change"}}, "known_limit": "Against measurements of liquid metals on crystals with a gap, this method's works of separation did worse than predicting no change. They are those of ideal, clean faces, and can be many times the measured ones, above all on diamond, SiC and nitrides.", "warnings": ["Nothing tests how far the two crystals would react in time, or whether this interface could be grown. Other faces, endings or oxygen contents can give very different values."], "caution": "Some of these results are doubtful; see the notes after them.", "substrate": {"formula": "SiC2N4", "space_group": "Pn-3m", "lattice_lengths_A": [6.639, 6.639, 6.639], "face": "(110)", "cells_in_the_ending": 1, "outer_planes_before_relaxing": "N, C at 1.0 Å, N at 2.0 Å (the cut goes through a plane of N₂, and leaves it partly filled, with N)", "on_the_relaxed_bare_face": "each element's outermost atom lies at a depth of 0.0 Å for N, 0.2 Å for C and 1.3 Å for Si", "hse06_gap_eV": 5.56, "r2scan_rvv10_gap_without_spin_orbit_coupling_eV": 4.79, "spin_orbit_coupling_included": false, "bare_ionisation_energy_eV": 7.31, "bare_electron_affinity_eV": 1.75}, "film": {"formula": "Al", "space_group": "Fm-3m", "lattice_lengths_A": [3.978, 3.978, 3.978], "face": "(110)", "cells_in_the_ending": 1, "outer_planes_before_relaxing": "Al, Al at 1.4 Å, Al at 2.8 Å", "note": "The lattice lengths are the unstrained crystal's, and the bare levels the strained film's.", "bare_work_function_eV": 4.26}, "fit": "11 cells of Al(110) on 2 of SiC₂N₄(110), with [3-3-2] along [1-10], in 124.7 Å² and 211 atoms; the film is strained by +0.7% and +0.7% in the plane and −0.3% along its normal", "values": {"electron_barrier_eV": 2.52, "hole_barrier_eV": 3.05, "work_of_separation_J_per_m2": 0.17, "shortest_distance_across_A": 1.96, "interface_dipole_eV": -0.0}, "standard_errors": {"electron_barrier_eV": 0.07, "hole_barrier_eV": 0.07, "interface_dipole_eV": 0.07}, "definitions": {"electron_barrier_eV": "The substrate's conduction edge less the Fermi level.", "hole_barrier_eV": "The Fermi level less the substrate's valence edge.", "work_of_separation_J_per_m2": "The energy to part the interface into two relaxed slabs, with the film still strained.", "shortest_distance_across_A": "The shortest distance between an atom of the substrate and one of the film.", "interface_dipole_eV": "How far joining raises the film's levels against the substrate's, from where a common vacuum level puts them.", "standard_errors": "Rough allowances for tied endings, a field in a slab, charge in r²SCAN's bands or a semimetal's gap on the k-mesh. They aren't statistical, and leave out the method's own error."}, "search": ["the learned potential PET-MAD, with D3's dispersion, relaxed 32 placings, and has a work of separation of 0.69 J/m² for this one", "SiC₂N₄ ends, before relaxing and in one cell of its face, in N, C at 1.0 Å, N at 2.0 Å (the cut goes through a plane of N₂, and leaves it partly filled, with N)"], "other_endings": [], "bonding": "shortest distance across 1.96 Å (Al–N, the film's atom first); contacts within 1.17 times their covalent radii and 0.7 Å of both atoms' shortest: Al–N 3.2 per nm² at 1.96–2.03 Å, Al–Si 1.6 per nm² at 2.51–2.54 Å", "structure": {"cell_A": [[0.0, 9.39, 0.0], [-13.279, 0.0, 0.0], [0.0, 0.0, 44.8]], "symbols": "N C N Si Si C C N N N N N N C C N N Si Si C C N N N N N N C C N N Si Si C C N N N N N N C C N N Si Si C C N N N N N C N N C N Si Si C C N N N N N N C C N N Si Si C C N N N N N N C C N N Si Si C C N N N N N N C C N N Si Si C C N N N N N C N Al Al Al Al Al Al Al Al Al Al Al Al Al Al Al Al Al Al Al Al Al Al Al Al Al Al Al Al Al Al Al Al Al Al Al Al Al Al Al Al Al Al Al Al Al Al Al Al Al Al Al Al Al Al Al Al Al Al Al Al Al Al Al Al Al Al Al Al Al Al Al Al Al Al Al Al Al Al Al Al Al Al Al Al Al Al Al Al Al Al Al Al Al Al Al Al Al Al Al", "substrate_atoms": 112, "positions_from_the_learned_potential_A": [[-4.81, 4.97, 6.97], [-5.18, 5.06, 8.09], [-5.51, 5.14, 9.32], [-6.69, 5.15, 10.42], [-2.95, 0.44, 10.95], [-1.91, 7.36, 10.55], [-1.57, 2.67, 10.31], [-2.76, 8.24, 10.79], [-1.18, 6.46, 10.34], [-1.98, 1.5, 10.2], [-1.09, 3.74, 10.38], [-4.21, 1.0, 11.85], [-6.12, 5.23, 12.01], [-4.94, 0.45, 12.67], [-5.18, 4.98, 12.74], [-5.67, 0.0, 13.48], [-4.29, 4.69, 13.48], [-6.64, 0.0, 14.85], [-3.32, 4.69, 14.85], [-1.66, 2.35, 14.85], [-1.66, 7.04, 14.85], [-2.35, 3.33, 14.85], [-0.97, 1.37, 14.85], [-2.35, 6.06, 14.85], [-0.97, 8.02, 14.85], [-4.29, 4.69, 16.21], [-5.67, 0.0, 16.21], [-4.98, 4.69, 17.19], [-4.98, 0.0, 17.19], [-5.67, 4.69, 18.18], [-4.29, 0.0, 18.18], [-6.64, 4.69, 19.54], [-3.32, 0.0, 19.54], [-1.66, 7.04, 19.54], [-1.66, 2.35, 19.54], [-2.35, 8.02, 19.54], [-0.97, 6.06, 19.54], [-2.35, 1.37, 19.54], [-0.97, 3.33, 19.54], [-4.37, 9.39, 20.91], [-5.69, 4.71, 20.96], [-5.56, 9.27, 21.04], [-5.07, 4.96, 21.95], [-6.76, 9.13, 21.18], [-4.48, 5.2, 22.99], [-7.62, 9.23, 22.62], [-3.09, 5.46, 23.9], [-1.27, 3.38, 23.35], [-1.96, 8.09, 23.78], [-1.84, 4.44, 23.28], [-0.62, 2.36, 23.4], [-2.57, 7.09, 23.56], [-1.39, 9.16, 24.04], [-6.41, 9.19, 23.82], [-5.6, 9.22, 24.67], [-4.78, 9.3, 25.6], [-11.44, 4.97, 6.97], [-11.82, 5.06, 8.09], [-12.14, 5.14, 9.32], [-0.05, 5.15, 10.42], [-9.59, 0.44, 10.95], [-8.55, 7.36, 10.55], [-8.21, 2.67, 10.31], [-9.4, 8.24, 10.79], [-7.82, 6.46, 10.34], [-8.62, 1.5, 10.2], [-7.73, 3.74, 10.38], [-10.85, 1.0, 11.85], [-12.75, 5.23, 12.01], [-11.58, 0.45, 12.67], [-11.82, 4.98, 12.74], [-12.31, 0.0, 13.48], [-10.92, 4.69, 13.48], [0.0, 0.0, 14.85], [-9.96, 4.69, 14.85], [-8.3, 2.35, 14.85], [-8.3, 7.04, 14.85], [-8.99, 3.33, 14.85], [-7.61, 1.37, 14.85], [-8.99, 6.06, 14.85], [-7.61, 8.02, 14.85], [-10.92, 4.69, 16.21], [-12.31, 0.0, 16.21], [-11.62, 4.69, 17.19], [-11.62, 0.0, 17.19], [-12.31, 4.69, 18.18], [-10.92, 0.0, 18.18], [0.0, 4.69, 19.54], [-9.96, 0.0, 19.54], [-8.3, 7.04, 19.54], [-8.3, 2.35, 19.54], [-8.99, 8.02, 19.54], [-7.61, 6.06, 19.54], [-8.99, 1.37, 19.54], [-7.61, 3.33, 19.54], [-10.99, 9.33, 20.9], [-12.3, 4.68, 20.94], [-12.13, 0.1, 21.24], [-11.7, 4.99, 21.93], [-13.28, 0.25, 21.63], [-11.09, 5.32, 22.93], [-0.25, 0.74, 23.23], [-10.21, 4.69, 24.24], [-8.97, 2.24, 23.26], [-8.68, 6.89, 23.71], [-9.41, 3.27, 23.72], [-8.56, 1.2, 22.79], [-8.87, 5.94, 24.49], [-8.52, 7.81, 22.97], [-12.03, 0.49, 24.04], [-11.06, 0.46, 24.73], [-10.06, 0.49, 25.47], [-6.66, 3.59, 37.83], [-7.87, 1.45, 36.52], [-10.29, 1.88, 35.06], [-7.87, 1.46, 33.7], [-6.67, 3.6, 32.26], [-7.87, 1.47, 30.85], [-6.64, 3.6, 29.44], [-7.86, 1.43, 28.06], [-6.66, 3.62, 26.72], [-10.29, 1.88, 37.83], [-11.49, 9.14, 36.52], [-0.63, 0.18, 35.06], [-11.5, 9.14, 33.7], [-10.29, 1.89, 32.26], [-11.5, 9.13, 30.9], [-10.29, 1.89, 29.53], [-11.57, 9.16, 28.19], [-10.24, 1.94, 26.83], [-1.84, 2.73, 37.83], [-3.04, 0.6, 36.52], [-5.46, 1.03, 35.06], [-3.05, 0.61, 33.7], [-1.84, 2.74, 32.26], [-3.04, 0.62, 30.9], [-1.8, 2.79, 29.48], [-3.0, 0.62, 28.2], [-1.82, 2.67, 26.76], [-5.46, 1.02, 37.83], [-6.67, 8.28, 36.52], [-9.08, 8.71, 35.06], [-6.67, 8.29, 33.7], [-5.46, 1.03, 32.26], [-6.67, 8.28, 30.87], [-5.46, 1.0, 29.53], [-6.76, 8.23, 28.02], [-5.4, 1.26, 26.89], [-9.08, 8.71, 37.83], [-10.29, 6.58, 36.52], [-12.7, 7.01, 35.06], [-10.29, 6.58, 33.7], [-9.08, 8.72, 32.26], [-10.29, 6.57, 30.85], [-9.1, 8.71, 29.51], [-10.3, 6.59, 28.01], [-9.15, 8.7, 26.75], [-0.63, 0.17, 37.83], [-1.84, 7.43, 36.52], [-4.25, 7.86, 35.06], [-1.84, 7.43, 33.7], [-0.63, 0.18, 32.26], [-1.84, 7.44, 30.85], [-0.63, 0.18, 29.53], [-1.86, 7.38, 27.98], [-0.71, 0.13, 26.74], [-4.25, 7.85, 37.83], [-5.46, 5.72, 36.52], [-7.87, 6.15, 35.06], [-5.46, 5.73, 33.7], [-4.25, 7.86, 32.26], [-5.46, 5.72, 30.83], [-4.28, 7.86, 29.52], [-5.5, 5.78, 27.88], [-4.2, 7.89, 26.81], [-7.87, 6.15, 37.83], [-9.08, 4.01, 36.52], [-11.5, 4.44, 35.06], [-9.08, 4.02, 33.7], [-7.87, 6.16, 32.26], [-9.07, 4.03, 30.85], [-7.87, 6.15, 29.44], [-9.07, 4.05, 28.01], [-8.09, 6.08, 26.44], [-12.7, 7.0, 37.83], [-0.63, 4.87, 36.52], [-3.04, 5.3, 35.06], [-0.63, 4.87, 33.7], [-12.7, 7.01, 32.26], [-0.64, 4.88, 30.83], [-12.73, 6.96, 29.48], [-0.62, 4.86, 27.84], [-12.69, 7.06, 26.76], [-3.04, 5.29, 37.83], [-4.25, 3.16, 36.52], [-6.67, 3.59, 35.06], [-4.25, 3.17, 33.7], [-3.04, 5.3, 32.26], [-4.25, 3.18, 30.84], [-3.04, 5.35, 29.45], [-4.17, 3.3, 28.01], [-3.1, 5.3, 26.44], [-11.49, 4.44, 37.83], [-12.7, 2.31, 36.52], [-1.84, 2.74, 35.06], [-12.7, 2.31, 33.7], [-11.49, 4.45, 32.26], [-12.7, 2.32, 30.85], [-11.51, 4.43, 29.44], [-12.66, 2.35, 27.94], [-11.35, 4.52, 26.51]], "relaxed_positions_A": [[-4.81, 4.97, 6.97], [-5.18, 5.06, 8.09], [-5.51, 5.14, 9.32], [-6.69, 5.15, 10.42], [-2.95, 0.44, 10.95], [-1.91, 7.36, 10.55], [-1.57, 2.67, 10.31], [-2.76, 8.24, 10.79], [-1.18, 6.46, 10.34], [-1.98, 1.5, 10.2], [-1.09, 3.74, 10.38], [-4.21, 1.0, 11.85], [-6.12, 5.23, 12.01], [-4.94, 0.45, 12.67], [-5.18, 4.98, 12.74], [-5.67, 0.0, 13.48], [-4.29, 4.69, 13.48], [-6.64, 0.0, 14.85], [-3.32, 4.69, 14.85], [-1.66, 2.35, 14.85], [-1.66, 7.04, 14.85], [-2.35, 3.33, 14.85], [-0.97, 1.37, 14.85], [-2.35, 6.06, 14.85], [-0.97, 8.02, 14.85], [-4.29, 4.69, 16.21], [-5.67, 0.0, 16.21], [-4.98, 4.69, 17.19], [-4.98, 0.0, 17.19], [-5.67, 4.69, 18.18], [-4.29, 0.0, 18.18], [-6.64, 4.69, 19.54], [-3.32, 0.0, 19.54], [-1.66, 7.04, 19.54], [-1.66, 2.35, 19.54], [-2.35, 8.02, 19.54], [-0.97, 6.06, 19.54], [-2.35, 1.37, 19.54], [-0.97, 3.33, 19.54], [-4.37, 9.38, 20.87], [-5.68, 4.7, 20.93], [-5.56, 9.29, 21.11], [-5.09, 5.04, 21.94], [-6.74, 9.19, 21.34], [-4.55, 5.35, 22.97], [-7.73, 9.32, 22.71], [-3.12, 5.56, 23.93], [-1.35, 3.48, 23.24], [-2.02, 8.2, 23.7], [-1.94, 4.53, 23.19], [-0.68, 2.47, 23.23], [-2.6, 7.17, 23.51], [-1.48, 9.28, 23.92], [-6.71, 9.36, 24.05], [-5.7, 9.31, 24.69], [-4.76, 9.35, 25.49], [-11.44, 4.97, 6.97], [-11.82, 5.06, 8.09], [-12.14, 5.14, 9.32], [-0.05, 5.15, 10.42], [-9.59, 0.44, 10.95], [-8.55, 7.36, 10.55], [-8.21, 2.67, 10.31], [-9.4, 8.24, 10.79], [-7.82, 6.46, 10.34], [-8.62, 1.5, 10.2], [-7.73, 3.74, 10.38], [-10.85, 1.0, 11.85], [-12.75, 5.23, 12.01], [-11.58, 0.45, 12.67], [-11.82, 4.98, 12.74], [-12.31, 0.0, 13.48], [-10.92, 4.69, 13.48], [0.0, 0.0, 14.85], [-9.96, 4.69, 14.85], [-8.3, 2.35, 14.85], [-8.3, 7.04, 14.85], [-8.99, 3.33, 14.85], [-7.61, 1.37, 14.85], [-8.99, 6.06, 14.85], [-7.61, 8.02, 14.85], [-10.92, 4.69, 16.21], [-12.31, 0.0, 16.21], [-11.62, 4.69, 17.19], [-11.62, 0.0, 17.19], [-12.31, 4.69, 18.18], [-10.92, 0.0, 18.18], [0.0, 4.69, 19.54], [-9.96, 0.0, 19.54], [-8.3, 7.04, 19.54], [-8.3, 2.35, 19.54], [-8.99, 8.02, 19.54], [-7.61, 6.06, 19.54], [-8.99, 1.37, 19.54], [-7.61, 3.33, 19.54], [-10.99, 9.31, 20.87], [-12.29, 4.68, 20.9], [-12.12, 0.13, 21.22], [-11.76, 4.97, 21.94], [-13.25, 0.31, 21.62], [-11.22, 5.29, 22.97], [-0.29, 0.85, 23.22], [-10.28, 4.74, 24.3], [-9.04, 2.34, 23.21], [-8.84, 6.95, 23.62], [-9.44, 3.35, 23.71], [-8.66, 1.32, 22.66], [-8.99, 5.99, 24.38], [-8.67, 7.91, 22.92], [-12.08, 0.67, 24.05], [-11.09, 0.56, 24.71], [-10.09, 0.55, 25.43], [-6.67, 3.69, 37.9], [-7.88, 1.56, 36.6], [-10.3, 1.99, 35.14], [-7.88, 1.56, 33.77], [-6.68, 3.7, 32.34], [-7.89, 1.58, 30.91], [-6.66, 3.7, 29.46], [-7.88, 1.53, 28.06], [-6.68, 3.71, 26.69], [-10.3, 1.98, 37.9], [-11.5, 9.24, 36.6], [-0.64, 0.28, 35.14], [-11.51, 9.24, 33.77], [-10.3, 1.99, 32.34], [-11.5, 9.23, 30.95], [-10.3, 2.0, 29.58], [-11.55, 9.24, 28.21], [-10.25, 1.99, 26.85], [-1.84, 2.84, 37.9], [-3.05, 0.7, 36.6], [-5.47, 1.13, 35.14], [-3.06, 0.71, 33.77], [-1.85, 2.85, 32.34], [-3.06, 0.72, 30.95], [-1.81, 2.88, 29.49], [-3.03, 0.72, 28.22], [-1.87, 2.76, 26.73], [-5.47, 1.13, 37.9], [-6.68, 8.39, 36.6], [-9.09, 8.82, 35.14], [-6.68, 8.39, 33.77], [-5.47, 1.14, 32.34], [-6.67, 8.38, 30.94], [-5.47, 1.15, 29.57], [-6.7, 8.38, 28.09], [-5.38, 1.3, 26.88], [-9.09, 8.81, 37.9], [-10.3, 6.68, 36.6], [-12.71, 7.11, 35.14], [-10.3, 6.68, 33.77], [-9.09, 8.82, 32.34], [-10.31, 6.68, 30.91], [-9.1, 8.81, 29.54], [-10.33, 6.69, 28.05], [-9.14, 8.79, 26.74], [-0.64, 0.27, 37.9], [-1.85, 7.53, 36.6], [-4.26, 7.96, 35.14], [-1.85, 7.54, 33.77], [-0.64, 0.28, 32.34], [-1.84, 7.53, 30.91], [-0.64, 0.29, 29.56], [-1.87, 7.48, 27.99], [-0.68, 0.26, 26.81], [-4.26, 7.96, 37.9], [-5.47, 5.83, 36.6], [-7.88, 6.26, 35.14], [-5.47, 5.83, 33.77], [-4.26, 7.97, 32.34], [-5.48, 5.82, 30.9], [-4.28, 7.96, 29.55], [-5.49, 5.88, 27.95], [-4.22, 8.01, 26.81], [-7.88, 6.25, 37.9], [-9.09, 4.12, 36.6], [-11.5, 4.55, 35.14], [-9.09, 4.12, 33.77], [-7.88, 6.26, 32.34], [-9.09, 4.14, 30.92], [-7.88, 6.26, 29.46], [-9.08, 4.13, 28.05], [-8.01, 6.25, 26.56], [-12.71, 7.1, 37.9], [-0.64, 4.97, 36.6], [-3.05, 5.4, 35.14], [-0.64, 4.98, 33.77], [-12.71, 7.11, 32.34], [-0.64, 4.98, 30.9], [-12.75, 7.08, 29.48], [-0.65, 4.97, 27.9], [-12.7, 7.16, 26.7], [-3.05, 5.4, 37.9], [-4.26, 3.26, 36.6], [-6.68, 3.69, 35.14], [-4.26, 3.27, 33.77], [-3.05, 5.41, 32.34], [-4.25, 3.29, 30.91], [-3.06, 5.44, 29.47], [-4.21, 3.37, 28.06], [-3.13, 5.41, 26.46], [-11.5, 4.54, 37.9], [-12.71, 2.41, 36.6], [-1.85, 2.84, 35.14], [-12.71, 2.42, 33.77], [-11.5, 4.55, 32.34], [-12.72, 2.43, 30.91], [-11.52, 4.54, 29.47], [-12.68, 2.45, 27.97], [-11.41, 4.56, 26.55]], "largest_force_eV_per_A": 0.042}, "notes_on_the_results": {"warnings": ["The slab of SiC₂N₄ carries a field, by which its levels are put 0.46 eV higher at the interface than in its middle. The values are less sure for that.", "Alone, the slab of SiC₂N₄ has states deep in its gap, as a face that isn't fully reconstructed does. Its bare levels, the dipole and the work may therefore be far from a real surface's, and so may the line-up where the crystals hardly bond.", "The joined cell has rearranged, moving an atom of N in SiC₂N₄ by 2.4 Å, and another search could end elsewhere.", "Alone, the slab of SiC₂N₄ has rearranged, moving an atom of N by 3.8 Å. Its bare levels are that slab's, and the work is measured against it.", "In the joined cell, through much of the slab of SiC₂N₄, some distances between neighbours have changed by about 0.8 Å beyond any strain, so it may no longer have the structure that is named."]}, "run_times": ["structure search with the learned potential PET-MAD and D3 (211 atoms): 1,438 s on 16 vCPUs (AMD EPYC).", "r²SCAN+rVV10 potentials and edges of a bulk crystal in our DFT code (14 atoms): 5 s on 16 vCPUs (AMD EPYC).", "HSE06 band edges of a bulk crystal in our DFT code (14 atoms): 7 s on 16 vCPUs (AMD EPYC).", "r²SCAN+rVV10 relaxation of a slab in our DFT code, 4 runs (99 to 211 atoms): 47 to 1,790 s each on 16 vCPUs (AMD EPYC, Intel Xeon).", "r²SCAN+rVV10 single point of a slab in our DFT code, 3 runs (99 to 211 atoms): 59 to 334 s each on 16 vCPUs (AMD EPYC)."]}